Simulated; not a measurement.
{"material": "amorphous Si₇₉Mg₁₆Ta₅ oxide", "family": "silicate, aluminate and oxynitride glasses", "design": {"Al": 0, "Mg": 16, "Sr": 0, "La": 0, "Y": 0, "Sc": 0, "Ta": 5, "Ti": 0, "nitrogen": 0}, "nominal_atomic_percent": {"Si": 27.57, "Mg": 5.58, "Ta": 1.75, "O": 65.1}, "method": "One small cell of this glass, which a learned potential quenched from the melt. r²SCAN in the DFT code relaxed the atoms without spin, in a cell whose volume the potential had set, and HSE06 was run on the result. A gap lies between a cell's highest filled and lowest empty levels at Γ, so tail and defect states count. The formation energy is from the elements' crystals and O₂ and N₂ molecules, with no correction. The quench is many orders of magnitude faster than any real melt's, and the glass has no hydrogen or pores, so a deposited film may be denser or lighter. This composition may crystallise or unmix when it is really melted.", "check_against_measurements": "None of these values has been checked against measurements.", "atoms_in_the_cell": {"Mg": 4, "O": 53, "Si": 22, "Ta": 2}, "shows_crystalline_order": false, "formation_energy_ev_per_atom": -2.915, "r2scan_gap_ev": 3.933, "hse06_gap_ev": 5.082, "relaxation": {"converged": true, "steps": 5, "energy_change_ev": -0.106, "largest_force_left_ev_per_angstrom": 0.057}, "structure_from_the_learned_potential": {"cubic_cell_side_angstrom": 10.595, "positions_angstrom": {"Mg": [[2.542, 2.98, 6.846], [0.329, 2.714, 5.126], [4.379, 5.087, 9.069], [3.034, 5.524, 1.155]], "O": [[9.893, 5.287, 10.331], [4.898, 4.824, 0.329], [0.703, 8.995, 1.067], [2.941, 10.182, 1.78], [5.043, 1.088, 1.505], [9.235, 4.474, 2.032], [6.669, 6.759, 1.108], [3.393, 0.726, 10.045], [3.141, 6.322, 4.756], [4.583, 5.833, 2.604], [8.142, 6.314, 8.762], [1.224, 9.469, 5.794], [1.477, 1.519, 6.143], [0.126, 6.033, 8.009], [2.74, 6.019, 9.706], [9.189, 2.434, 6.365], [1.509, 0.117, 8.261], [4.926, 7.217, 9.368], [7.408, 0.876, 0.571], [1.123, 4.186, 6.278], [7.538, 0.536, 5.899], [0.612, 3.228, 0.768], [2.033, 4.626, 2.434], [7.128, 8.485, 9.675], [5.076, 4.633, 5.062], [3.074, 7.699, 0.925], [5.611, 5.678, 7.576], [0.709, 2.457, 3.337], [5.672, 7.131, 4.513], [0.614, 6.739, 5.583], [10.081, 7.926, 9.64], [2.897, 8.834, 9.191], [9.675, 10.589, 10.307], [7.507, 7.126, 6.382], [9.902, 0.05, 6.934], [8.108, 1.171, 8.516], [9.248, 4.992, 6.178], [8.181, 3.635, 4.289], [2.76, 2.213, 1.606], [6.724, 4.46, 2.307], [1.966, 8.292, 3.261], [6.187, 9.31, 1.449], [8.688, 8.547, 1.158], [5.891, 8.905, 7.327], [8.945, 2.758, 10.404], [8.05, 6.242, 3.829], [6.939, 0.517, 3.247], [4.002, 0.073, 7.534], [4.224, 3.653, 7.458], [6.883, 3.611, 6.629], [5.285, 10.221, 5.145], [3.564, 8.476, 6.113], [7.572, 8.88, 4.43]], "Si": [[0.914, 0.132, 6.747], [2.138, 8.808, 1.737], [8.57, 1.198, 10.099], [8.302, 3.738, 5.893], [9.787, 3.931, 0.587], [8.618, 0.992, 6.987], [4.602, 5.969, 4.24], [1.517, 3.145, 2.153], [7.148, 8.251, 0.674], [2.991, 10.394, 8.792], [4.682, 9.568, 6.511], [6.425, 0.312, 1.71], [8.092, 4.76, 3.113], [3.411, 7.485, 9.874], [7.265, 7.325, 4.814], [3.513, 0.924, 1.077], [9.697, 6.403, 9.19], [9.926, 9.045, 0.211], [5.773, 5.464, 1.496], [0.177, 5.474, 6.513], [6.849, 10.324, 4.668], [5.435, 4.36, 6.63]], "Ta": [[2.043, 7.878, 5.087], [6.612, 7.338, 8.159]]}}, "structure_relaxed_by_dft": {"cubic_cell_side_angstrom": 10.595, "positions_angstrom": {"Mg": [[2.543, 3.036, 6.799], [0.326, 2.713, 5.107], [4.406, 5.087, 9.088], [3.026, 5.524, 1.15]], "O": [[9.893, 5.256, 10.349], [4.879, 4.841, 0.36], [0.702, 9.0, 1.027], [2.934, 10.189, 1.739], [5.045, 1.086, 1.489], [9.242, 4.44, 2.05], [6.68, 6.757, 1.105], [3.401, 0.737, 10.019], [3.122, 6.362, 4.729], [4.594, 5.871, 2.62], [8.139, 6.278, 8.768], [1.246, 9.515, 5.78], [1.465, 1.553, 6.184], [0.151, 6.007, 8.037], [2.76, 6.01, 9.696], [9.178, 2.455, 6.372], [1.505, 0.081, 8.281], [4.974, 7.189, 9.423], [7.415, 0.83, 0.571], [1.123, 4.215, 6.248], [7.549, 0.526, 5.887], [0.605, 3.187, 0.775], [2.033, 4.62, 2.417], [7.156, 8.484, 9.66], [5.042, 4.645, 5.072], [3.064, 7.68, 0.924], [5.588, 5.726, 7.556], [0.745, 2.442, 3.342], [5.685, 7.125, 4.575], [0.618, 6.769, 5.61], [10.068, 7.897, 9.641], [2.95, 8.816, 9.188], [9.671, 10.567, 10.262], [7.555, 7.154, 6.412], [9.912, 0.075, 6.936], [8.095, 1.159, 8.508], [9.252, 5.013, 6.187], [8.193, 3.646, 4.303], [2.772, 2.227, 1.579], [6.714, 4.46, 2.328], [1.928, 8.326, 3.24], [6.167, 9.292, 1.436], [8.679, 8.564, 1.154], [5.852, 8.866, 7.332], [8.928, 2.731, 10.414], [8.055, 6.241, 3.849], [6.922, 0.496, 3.241], [3.986, 0.058, 7.508], [4.228, 3.673, 7.461], [6.873, 3.658, 6.641], [5.286, 10.205, 5.146], [3.546, 8.462, 6.095], [7.57, 8.873, 4.432]], "Si": [[0.923, 0.153, 6.768], [2.138, 8.815, 1.707], [8.565, 1.173, 10.095], [8.298, 3.763, 5.906], [9.785, 3.891, 0.604], [8.62, 1.004, 6.985], [4.591, 5.99, 4.247], [1.522, 3.14, 2.151], [7.148, 8.25, 0.67], [3.003, 10.377, 8.786], [4.664, 9.548, 6.499], [6.41, 0.285, 1.704], [8.089, 4.761, 3.119], [3.44, 7.46, 9.88], [7.279, 7.324, 4.834], [3.508, 0.939, 1.052], [9.696, 6.371, 9.21], [9.911, 9.034, 0.194], [5.77, 5.475, 1.516], [0.178, 5.489, 6.523], [6.844, 10.309, 4.662], [5.423, 4.396, 6.63]], "Ta": [[2.019, 7.91, 5.064], [6.624, 7.333, 8.168]]}}, "run_times": ["a learned potential's quench at 7 K/ps in LAMMPS, 4 melts to a run, 4 runs (400 to 402 atoms): 4,644 to 5,069 s each on 4 vCPUs (AMD EPYC).", "a learned potential's quench of 6 small cells in LAMMPS (81 atoms): 293 s on 4 vCPUs (AMD EPYC).", "r²SCAN relaxation, 6 runs (81 to 83 atoms): 34 to 66 s each on 16 vCPUs (AMD EPYC, Intel Xeon).", "r²SCAN single point, 6 runs (81 to 83 atoms): 9 to 15 s each on 16 vCPUs (AMD EPYC, Intel Xeon).", "HSE06 single point, 6 runs (81 to 83 atoms): 15 to 30 s each on 16 vCPUs (AMD EPYC, Intel Xeon)."]}